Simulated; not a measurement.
{"series": "Paramagnetic Fe as an interstitial, at the charge -1, with S = 1/2", "what_changes": "the host or the site, and with them perhaps the atom that holds the spin", "about": "These values are gathered from the members' own records, and the series may have further members that aren't given here. A pair of members is compared in the methods that have both. The methods disagree on it if two put it in opposite orders, each by more than any stated margin, and it's otherwise too close to tell if one is within that margin. Signs are counted likewise. A percentage is null where the mean size is within the margin. Agreement between methods doesn't show that they're right.", "quantities": [{"quantity": "the isotropic hyperfine coupling of ⁵⁷Fe, in MHz", "methods_and_checks": ["These are calculated by DFT in VASP, in HSE06, a dielectric-dependent PBE0, r²SCAN and PBEsol, all at HSE06's static structure, with no spin–orbit coupling. Even in the hybrids, a small isotropic part can be off by tens of per cent or more for that reason, as each record's tests on radicals show. Each cell has one k-point. For the same spin density a coupling goes as 1/S. Against measured couplings, HSE06's median error in size was 7% for nuclei other than transition-metal guests' own, which passed our check, and 39% for those, which missed it: d³ and d⁵ ions were too small, and the d⁷ and d⁸ ions of Co, Ni and Cu too large."], "members": [{"member": "Fe_i(-1) in 4H-SiC", "HSE06": -16.5, "DD-PBE0": -13.7, "PBEsol": -10.4}, {"member": "Fe_i(-1) in monoclinic HfO₂", "HSE06": -34.4, "DD-PBE0": -30.0, "PBEsol": 1.03}, {"member": "Fe_i(-1) in α-Al₂O₃", "note": "never the lowest charge", "HSE06": -42.8, "DD-PBE0": -51.0, "PBEsol": -22.8}]}, {"quantity": "the net spin in the space that is nearer to the guest than to any other atom, in electrons", "methods_and_checks": ["These are calculated by DFT in VASP, in HSE06, a dielectric-dependent PBE0, r²SCAN and PBEsol, all at HSE06's static structure, with no spin–orbit coupling. Even in the hybrids, a small isotropic part can be off by tens of per cent or more for that reason, as each record's tests on radicals show. Each cell has one k-point. For the same spin density a coupling goes as 1/S. Against measured couplings, HSE06's median error in size was 7% for nuclei other than transition-metal guests' own, which passed our check, and 39% for those, which missed it: d³ and d⁵ ions were too small, and the d⁷ and d⁸ ions of Co, Ni and Cu too large."], "members": [{"member": "Fe_i(-1) in 4H-SiC", "HSE06": 1.021, "DD-PBE0": 0.88, "r²SCAN": 0.849, "PBEsol": 0.671}, {"member": "Fe_i(-1) in monoclinic HfO₂", "HSE06": 1.595, "DD-PBE0": 1.535, "r²SCAN": 1.419, "PBEsol": 1.177}, {"member": "Fe_i(-1) in α-Al₂O₃", "note": "never the lowest charge", "HSE06": 1.213, "DD-PBE0": 1.29, "r²SCAN": 1.135, "PBEsol": 0.991}], "agreement": {"margin": 0.02, "all methods": {"on_each_member's_sign": {"agree": 3, "disagree": 0}, "on_each_pair's_order": {"agree": 3, "disagree": 0}}, "DD-PBE0 against HSE06": {"on_each_member's_sign": {"agree": 3, "disagree": 0}, "on_each_pair's_order": {"agree": 3, "disagree": 0}, "mean_difference": -0.0413, "mean_absolute_difference_as_percent_of_the_mean_size": 7.3, "mean_absolute_difference_in_changes_between_members_as_percent_of_their_mean_size": 38.0}, "r²SCAN against HSE06": {"on_each_member's_sign": {"agree": 3, "disagree": 0}, "on_each_pair's_order": {"agree": 3, "disagree": 0}, "mean_difference": -0.142, "mean_absolute_difference_as_percent_of_the_mean_size": 11.1, "mean_absolute_difference_in_changes_between_members_as_percent_of_their_mean_size": 17.1}, "PBEsol against HSE06": {"on_each_member's_sign": {"agree": 3, "disagree": 0}, "on_each_pair's_order": {"agree": 3, "disagree": 0}, "mean_difference": -0.33, "mean_absolute_difference_as_percent_of_the_mean_size": 25.9, "mean_absolute_difference_in_changes_between_members_as_percent_of_their_mean_size": 34.1}}}]}